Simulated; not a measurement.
{"formula": "Ba3CaPdO6", "space_group": "R-3c", "property": "Bader charges", "method": {"name": "r²SCAN, with Bader's analysis of the density", "program": "our DFT code", "known_error": "In our tests on over 100 crystals, our DFT code's and VASP's mean charges of an element differed by 0.01 e in the median, and by about 0.3 e at most, in perchlorates, where our DFT code's match a calculation with all the electrons."}, "notes": ["A Bader charge is not an oxidation state: in a salt it's usually smaller, and in an alloy it also counts how the atoms share the space.", "Our own script averages the atoms' charges, and gives any maximum of the density on a bond between two like atoms of a non-metal or metalloid to those atoms.", "The remaining notes are on the crystal's structure and ground state.", "In our tests on compounds of Rh, Ir, Pd, Pt or Au with oxygen or a halogen, the gap in r²SCAN was typically 30 to 50% narrower than HSE06's, which may itself be too wide."], "values": {"mean_charges_e": {"Ba": 1.54, "Ca": 1.52, "Pd": 1.33, "O": -1.25}, "mean_basin_volumes_Å3": {"Ba": 23.2, "Ca": 12.0, "Pd": 11.1, "O": 14.1}}, "structure": {"cell": {"a": 10.237, "c": 11.727}, "sites": [["Ba", "18e", 0.3635, 0, 0.25], ["Ca", "6a", 0, 0, 0.25], ["Pd", "6b", 0, 0, 0], ["O", "36f", 0.0181, 0.1684, 0.3935]], "relaxed_in": "r²SCAN", "starting_structure": "a guess, made by putting other elements into another crystal's structure, and relaxing or resizing it with learned potentials"}, "ground_state": {"method": "r²SCAN", "program": "our DFT code", "energy_above_hull_meV_per_atom": 0, "magnetic_order": "none"}, "run_times": {"this_property": ["Our DFT code, r²SCAN single point with Bader charges (22 atoms, 112 k-points): 23 s on 4 vCPUs (AMD EPYC)."]}}